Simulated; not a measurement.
{"formula": "La3NTe3", "space_group": "P2_1/c", "property": "orbital make-up of the electronic states", "method": {"name": "r²SCAN+rVV10, with Löwdin's projections of the states", "program": "our DFT code", "known_error": "In our tests on 61 crystals, our DFT code and VASP agreed within 0.05 eV on a centre and 1 point on a share nine times in ten, but another choice of orbitals often changes a share by 10 to 60% of itself, and typically moves a centre by 0.1 eV, or by 0.3 for an early metal's d and 0.7 for a metal's p."}, "notes": ["Our DFT code projects the states on free atoms' orbitals, made orthogonal by Löwdin's method, and our own script averages over energy, so counts and shares are approximate.", "A shell's centre is the mean energy of the middle 80% of its filled states, over all its element's atoms, and its marks are the means around their 10% and 90% points. Its count includes its share of the bonds, so a formally empty shell has one too.", "What a shell has below the lowest energy that is counted, as in the 2s bands of N, O and F, is left out, so its count can be short.", "Energies are from the valence-band top, and states are counted down to −12 eV, or −17 for Te 5s. A shell may have gaps between its marks, so its centre is a mean and needn't be a level. Weight in a distant band can pull a mark far out, and the centre too.", "The shares of the highest filled and the lowest empty state are means over any states that are degenerate with them. Those within 0.3 eV can differ, since a flatter band nearby can outweigh that state.", "The rest of the states lies in shells that aren't named, such as most elements' outer s, or in no orbital, as between the atoms. Most metals' empty p shells aren't projected on, so their neighbours' counts and shares take in part of that weight.", "The d shell of La is wide enough to take in part of the neighbours' states, so its weight in the filled states can be too high.", "The f shell of La is empty in the free atom, so its count is mixed in from other states, and its weight in the filled states depends much on the projection.", "r²SCAN puts the empty f levels of La too low, so their share of the lowest empty states can be too high.", "These states are calculated without spin–orbit coupling, which would split Te 5p.", "The remaining notes are on the crystal's structure and ground state.", "The gap in r²SCAN+rVV10 is typically 20 to 30% too narrow, by our tests.", "With spin–orbit coupling a gap in r²SCAN+rVV10 is usually too narrow, so it needn't be nearer the real one than the gap without."], "caution": "The crystal's structure or ground state is in some doubt; see the notes after the results.", "values": {"filled_shells": {"La 5d": {"electrons_per_atom": 1.8, "centre_eV": -2.62, "lower_mark_eV": -9.0, "upper_mark_eV": -1.0}, "La 4f": {"electrons_per_atom": 0.2, "centre_eV": -1.44, "lower_mark_eV": -4.6, "upper_mark_eV": -0.5}, "N 2p": {"electrons_per_atom": 3.8, "centre_eV": -1.99, "lower_mark_eV": -2.9, "upper_mark_eV": -1.0}, "Te 5s": {"electrons_per_atom": 1.7, "centre_eV": -10.1, "lower_mark_eV": -10.5, "upper_mark_eV": -9.9}, "Te 5p": {"electrons_per_atom": 4.6, "centre_eV": -1.7, "lower_mark_eV": -2.9, "upper_mark_eV": -0.6}}, "shares_within_0.3_eV_of_the_valence_band_top_percent": {"Te 5p": 76, "La 5d": 7, "N 2p": 7, "La 4f": 6, "the rest": 3}, "shares_within_0.3_eV_of_the_conduction_band_bottom_percent": {"La 5d": 79, "La 4f": 8, "Te 5p": 5, "N 2p": 1, "Te 5s": 1, "the rest": 5}, "shares_of_the_highest_filled_state_percent": {"Te 5p": 79, "La 4f": 8, "N 2p": 7, "La 5d": 4, "the rest": 2}, "shares_of_the_lowest_empty_state_percent": {"La 5d": 85, "La 4f": 4, "Te 5p": 4, "N 2p": 1, "Te 5s": 1, "the rest": 4}}, "structure": {"cell": {"a": 8.596, "b": 12.649, "c": 8.691, "beta": 107.2}, "sites": [["La", "4e", 0.1094, 0.0221, 0.3538], ["La", "4e", 0.2769, 0.6928, 0.1998], ["La", "4e", 0.3278, 0.103, 0.7974], ["N", "4e", 0.1685, 0.5259, 0.1271], ["Te", "4e", -0.0023, 0.7336, 0.8459], ["Te", "4e", 0.2873, 0.547, 0.5714], ["Te", "4e", 0.4538, 0.1734, 0.4962]], "relaxed_in": "r²SCAN+rVV10", "starting_structure": "a guess, made by putting other elements into another crystal's structure, and relaxing or resizing it with learned potentials"}, "ground_state": {"method": "r²SCAN+rVV10", "program": "our DFT code", "energy_above_hull_meV_per_atom": 29, "magnetic_order": "none"}, "notes_on_the_results": {"notes": ["The remaining notes are on the crystal's structure and ground state.", "The ground state's band edges weren't searched for again with spin–orbit coupling, so its gap with that may be too wide."]}, "run_times": {"this_property": ["Our DFT code, r²SCAN+rVV10 single point with density of states (28 atoms, 3×3×3 k-mesh, 245-point k-mesh for the density of states): 1.7 min on 16 vCPUs (AMD EPYC)."]}}